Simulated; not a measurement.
{"material": "F-43m CdSe(100) on I4/mmm Sr₃Ti₂O₇(001)", "family": "junctions of semiconductors and insulators", "design": {"substrate": "Sr3Ti2O7", "film": "CdSe F-43m", "fit": 1}, "method": "One abrupt interface between two stoichiometric slabs in vacuum, at 0 K, with the film strained to the substrate. Indices are on the axes of each space group's standard setting. Each crystal was relaxed beforehand in r²SCAN+rVV10 in VASP. The learned potential PET-MAD ranked its faces and endings, and with D3 chose the arrangement, and but for magnetic metals and some other magnets set the film's thinning and inner displacements and each slab's far face, which DFT holds as they are. r²SCAN+rVV10 in our DFT code (PAW, 480 eV, dipole correction) relaxed up to 6 Å on each side of the interface, and the same atoms of each slab alone, for up to three pairs of endings. The values are those of the pair with the highest work of separation less the cost of its two cuts, which is the potential's less what the bare slabs gain in DFT. Band edges are those of the unstrained bulk crystals in HSE06, plus any spin–orbit shift from r²SCAN in VASP, lined up by the atoms' potentials in each slab's middle, and followed to the interface along any field there.", "check_against_measurements": {"summary": "The valence offsets were compared with published measurements on 103 pairs, whatever face was measured, and the conduction offsets on 40, many of them derived from measured gaps. They were 0.91 and 0.93 eV off (root mean square). Half of the valence offsets were within 0.38 eV, but 19 missed by over 1 eV, and the worst by 3.9 eV. Sorted afterwards, those with a face that is said to be made neutral by a partly filled plane, or with a warning of a field, did no better than predicting no change, and those with a gap of over 6 eV were about 1.2 eV off. The work and the dipole are unchecked. About a fifth of the library was added after this comparison: most of its magnets, ordered alloys and semimetals, every crystal of over 24 atoms, and those with Pr, Nd or a noble gas.", "properties": {"valence offset": {"bar": "missed, with a mean error in a change of 0.92 eV, against a bar of 0.35 and 1.76 for predicting no change", "least_change_taken_as_resolved": "0.95 eV"}, "conduction offset": {"bar": "missed, with a mean error in a change of 0.70 eV, against a bar of 0.35 and 1.42 for predicting no change", "least_change_taken_as_resolved": "0.95 eV"}}}, "known_limit": "Our DFT code often warns that a k-mesh, which is shifted off Γ, lacks the crystal's symmetry. For 107 bulk crystals with that warning, the HSE06 gaps were within 0.1 eV of VASP's. Its effect on the slabs is untested.", "warnings": ["Nothing tests how far the two crystals would react in time, or whether this interface could be grown. Other faces, endings or oxygen contents can give very different values."], "caution": "Some of these results are doubtful; see the notes after them.", "substrate": {"formula": "Sr3Ti2O7", "space_group": "I4/mmm", "lattice_lengths_A": [3.896, 3.896, 20.329], "face": "(001)", "cells_in_the_ending": 1, "outer_planes_before_relaxing": "SrO, TiO₂ at 2.0 Å", "on_the_relaxed_bare_face": "each element's outermost atom lies at a depth of 0.0 Å for O, 0.2 Å for Sr and 1.9 Å for Ti", "hse06_gap_eV": 3.45, "r2scan_rvv10_gap_without_spin_orbit_coupling_eV": 2.35, "spin_orbit_coupling_included": true, "bare_ionisation_energy_eV": 4.76, "bare_electron_affinity_eV": 1.31}, "film": {"formula": "CdSe", "space_group": "F-43m", "lattice_lengths_A": [6.111, 6.111, 6.111], "face": "(100)", "cells_in_the_ending": 2, "outer_planes_before_relaxing": "Cd, Se₂ at 1.5 Å", "on_the_relaxed_bare_face": "each element's outermost atom lies at a depth of 0.0 Å for Cd and 0.1 Å for Se", "note": "The lattice lengths are the unstrained crystal's, and the bare levels the strained film's.", "hse06_gap_eV": 1.39, "r2scan_rvv10_gap_without_spin_orbit_coupling_eV": 1.01, "spin_orbit_coupling_included": true, "bare_ionisation_energy_eV": 5.85, "bare_electron_affinity_eV": 4.46}, "fit": "4 cells of CdSe(100) on 5 of Sr₃Ti₂O₇(001), with [01-1] along [2-10], in 75.9 Å² and 184 atoms; the film is strained by +0.8% and +0.8% in the plane and −1.1% along its normal", "values": {"valence_offset_eV": 0.95, "conduction_offset_eV": -1.12, "work_of_separation_J_per_m2": 0.68, "shortest_distance_across_A": 2.18, "interface_dipole_eV": 2.04, "alignment": "straddling (type I), with the lower conduction edge in CdSe and the higher valence edge in CdSe"}, "standard_errors": {}, "definitions": {"valence_offset_eV": "The film's valence edge less the substrate's.", "conduction_offset_eV": "The film's conduction edge less the substrate's.", "work_of_separation_J_per_m2": "The energy to part the interface into two relaxed slabs, with the film still strained.", "shortest_distance_across_A": "The shortest distance between an atom of the substrate and one of the film.", "interface_dipole_eV": "How far joining raises the film's levels against the substrate's, from where a common vacuum level puts them."}, "search": ["the learned potential PET-MAD, with D3's dispersion, relaxed 32 placings of 2 pairs of endings, and has a work of separation of 0.71 J/m² for this one", "Sr₃Ti₂O₇ ends, before relaxing and in one cell of its face, in SrO, TiO₂ at 2.0 Å", "CdSe(100) is made neutral by a partly filled outer plane, and ends, before relaxing and in 2 cells of its face, in Cd, Se₂ at 1.5 Å"], "other_endings": ["in the same DFT with CdSe ending in Se, Cd₂ at 1.5 Å, which ranks 0.71 J/m² behind: valence offset −0.92 eV, conduction offset −2.98 eV, dipole +1.41 eV and work of separation 0.26 J/m², with a bare ionisation energy of 7.09 eV for CdSe and Se–O nearest across (its joined cell's furthest atom, of Cd, moved 0.75 Å; less sure, for charge in r²SCAN's own bands)"], "bonding": "shortest distance across 2.18 Å (Cd–O, the film's atom first); contacts within 1.17 times their covalent radii and 0.7 Å of both atoms' shortest: Cd–O 2.6 per nm² at 2.18 Å, Se–Sr 6.6 per nm² at 3.21–3.67 Å", "structure": {"cell_A": [[3.896, 7.792, 0.0], [-7.792, 3.896, 0.0], [0.0, 0.0, 56.0]], "symbols": "O Sr Ti O O Sr O O O Ti Sr O O Sr Ti O O Sr O O O Ti Sr O O Sr Ti O O Sr O O O Ti Sr O O Sr Ti O O Sr O O O Ti Sr O O Sr Ti O O Sr O O O Ti Sr O O Sr Ti O O Sr O O O Ti Sr O O Sr Ti O O Sr O O O Ti Sr O O Sr Ti O O Sr O O O Ti Sr O O Sr Ti O O Sr O O O Ti Sr O O Sr Ti O O Sr O O O Ti Sr O Cd Se Se Cd Cd Se Se Cd Cd Se Se Cd Cd Se Se Cd Cd Se Se Cd Cd Se Se Cd Cd Se Se Cd Cd Se Se Cd Cd Se Se Cd Cd Se Se Cd Cd Se Se Cd Cd Se Se Cd Cd Se Se Cd Cd Se Se Cd Cd Se Se Cd Cd Se Se Cd", "substrate_atoms": 120, "positions_from_the_learned_potential_A": [[-0.0, 7.79, 6.92], [-1.94, 5.85, 7.12], [-3.89, 3.9, 8.83], [-0.0, 5.84, 8.87], [-1.95, 7.79, 8.87], [-1.94, 5.85, 10.85], [-3.9, 3.89, 10.83], [-3.9, 5.84, 12.77], [-1.95, 3.9, 12.77], [-3.9, 3.9, 12.8], [-1.95, 5.84, 14.57], [-3.9, 3.9, 14.76], [-1.95, 5.84, 17.05], [-3.9, 3.9, 17.24], [-1.95, 5.84, 19.0], [-1.95, 7.79, 19.03], [-0.0, 5.84, 19.03], [-3.89, 3.91, 20.98], [-1.93, 5.88, 20.94], [-1.95, 3.9, 22.84], [-3.91, 5.85, 22.85], [-1.96, 5.85, 22.96], [-3.84, 3.96, 24.74], [-2.06, 5.79, 24.79], [-3.9, 3.89, 6.92], [-1.94, 9.74, 7.12], [-3.89, 7.79, 8.83], [-0.0, 9.74, 8.87], [-5.85, 3.89, 8.87], [-1.94, 9.74, 10.85], [-3.9, 7.79, 10.83], [-3.9, 9.74, 12.77], [-1.95, 7.79, 12.77], [-3.9, 7.79, 12.8], [-1.95, 9.74, 14.57], [-3.9, 7.79, 14.76], [-1.95, 9.74, 17.05], [-3.9, 7.79, 17.24], [-1.95, 9.74, 19.0], [-5.84, 3.9, 19.03], [-0.0, 9.74, 19.03], [-3.9, 7.76, 20.98], [-1.96, 9.74, 21.02], [-1.94, 7.8, 22.95], [-3.89, 9.74, 23.02], [-1.96, 9.75, 22.96], [-3.88, 7.73, 24.75], [-1.92, 9.68, 25.0], [-3.9, 7.79, 6.92], [-5.84, 5.85, 7.12], [-7.79, 3.9, 8.83], [-3.9, 5.84, 8.87], [1.95, 3.89, 8.87], [-5.84, 5.85, 10.85], [3.89, 7.79, 10.83], [0.0, 1.95, 12.77], [-5.84, 3.9, 12.77], [0.0, 0.0, 12.8], [-5.84, 5.84, 14.57], [-7.79, 3.9, 14.76], [-5.84, 5.84, 17.05], [0.0, 0.0, 17.24], [-5.84, 5.84, 19.0], [1.95, 3.9, 19.03], [-3.9, 5.84, 19.03], [0.0, 0.03, 20.99], [-5.84, 5.85, 20.95], [-5.84, 3.87, 22.97], [0.02, 1.94, 22.86], [-5.86, 5.85, 23.0], [-0.03, 0.06, 24.77], [-5.83, 5.82, 24.84], [3.89, 7.79, 6.92], [1.96, 5.85, 7.12], [0.01, 3.9, 8.83], [-3.9, 9.74, 8.87], [1.95, 7.79, 8.87], [1.95, 5.85, 10.85], [-0.0, 3.89, 10.83], [0.0, 5.84, 12.77], [-5.84, 7.79, 12.77], [0.0, 3.9, 12.8], [1.95, 5.84, 14.57], [0.0, 3.9, 14.76], [1.95, 5.84, 17.05], [0.0, 3.9, 17.24], [1.95, 5.84, 19.0], [1.95, 7.79, 19.03], [-3.9, 9.74, 19.03], [-0.01, 3.87, 20.98], [1.96, 5.85, 21.02], [1.94, 3.92, 22.98], [0.01, 5.85, 22.97], [1.94, 5.84, 22.96], [-0.08, 3.88, 24.73], [1.93, 5.89, 25.01], [-0.0, 3.89, 6.92], [-1.94, 1.95, 7.12], [0.01, 7.79, 8.83], [-0.0, 1.95, 8.87], [-1.95, 3.89, 8.87], [-1.94, 1.95, 10.85], [-0.0, 7.79, 10.83], [-3.9, 1.95, 12.77], [1.95, 7.79, 12.77], [0.0, 7.79, 12.8], [-1.95, 1.95, 14.57], [0.0, 7.79, 14.76], [-1.95, 1.95, 17.05], [0.0, 7.79, 17.24], [-1.95, 1.95, 19.0], [-1.95, 3.9, 19.03], [-0.0, 1.95, 19.03], [-0.0, 7.8, 20.99], [-1.97, 1.92, 20.95], [1.94, 7.78, 22.97], [-3.9, 1.95, 22.98], [-1.96, 1.95, 22.97], [-0.01, 7.77, 24.8], [-1.82, 2.04, 24.8], [-2.92, 6.68, 49.08], [0.11, 3.03, 48.98], [1.82, 6.44, 48.99], [-3.91, 9.6, 47.44], [-0.01, 7.65, 47.44], [-1.0, 5.71, 45.91], [-4.87, 7.64, 45.91], [-0.98, 0.83, 44.41], [0.96, 4.73, 44.41], [-0.01, 2.78, 42.9], [1.94, 6.68, 42.9], [-1.96, 3.76, 41.39], [-0.01, 7.65, 41.39], [-0.98, 5.7, 39.88], [-4.88, 7.65, 39.88], [-2.93, 6.68, 38.37], [0.96, 4.73, 38.37], [-0.01, 2.78, 36.86], [1.94, 6.68, 36.86], [-3.91, 9.6, 35.35], [-0.01, 7.65, 35.35], [-0.98, 5.7, 33.84], [-4.88, 7.65, 33.84], [-2.93, 6.68, 32.33], [0.96, 4.73, 32.33], [-0.03, 2.8, 30.76], [1.89, 6.69, 30.87], [-1.95, 3.78, 29.17], [-5.87, 5.72, 29.25], [-0.8, 5.74, 27.66], [-4.41, 7.52, 27.85], [1.71, 5.44, 27.15], [-0.98, 0.84, 49.08], [-1.84, 8.87, 48.98], [-4.02, 4.49, 48.99], [-1.96, 3.75, 47.44], [-5.85, 5.7, 47.44], [-6.84, 3.76, 45.91], [-2.92, 1.8, 45.91], [-2.93, 6.68, 44.41], [-4.88, 2.78, 44.41], [-1.96, 8.63, 42.9], [-3.91, 4.73, 42.9], [-3.91, 9.6, 41.39], [-5.85, 5.7, 41.39], [-6.83, 3.76, 39.88], [-2.93, 1.81, 39.88], [-0.98, 0.83, 38.37], [-4.88, 2.78, 38.37], [-1.96, 8.63, 36.86], [-3.91, 4.73, 36.86], [-1.96, 3.76, 35.35], [-5.85, 5.7, 35.35], [-6.83, 3.76, 33.84], [-2.93, 1.81, 33.84], [-0.98, 0.83, 32.33], [-4.88, 2.78, 32.33], [-1.9, 8.61, 30.88], [-3.9, 4.72, 30.75], [-3.91, 9.56, 29.54], [-0.0, 7.67, 29.3], [-7.37, 3.88, 27.91], [-3.09, 1.8, 27.67], [-1.67, 10.05, 27.16]], "relaxed_positions_A": [[-0.0, 7.79, 6.92], [-1.94, 5.85, 7.12], [-3.89, 3.9, 8.83], [-0.0, 5.84, 8.87], [-1.95, 7.79, 8.87], [-1.94, 5.85, 10.85], [-3.9, 3.89, 10.83], [-3.9, 5.84, 12.77], [-1.95, 3.9, 12.77], [-3.9, 3.9, 12.8], [-1.95, 5.84, 14.57], [-3.9, 3.9, 14.76], [-1.95, 5.84, 17.05], [-3.9, 3.9, 17.24], [-1.95, 5.84, 19.0], [-1.95, 7.79, 19.03], [0.0, 5.84, 19.03], [-3.89, 3.92, 20.97], [-1.92, 5.88, 20.95], [-1.95, 3.9, 22.84], [-3.91, 5.85, 22.86], [-1.95, 5.84, 22.96], [-3.83, 3.92, 24.72], [-2.06, 5.78, 24.8], [-3.9, 3.89, 6.92], [-1.94, 9.74, 7.12], [-3.89, 7.79, 8.83], [-0.0, 9.74, 8.87], [-5.85, 3.89, 8.87], [-1.94, 9.74, 10.85], [-3.9, 7.79, 10.83], [-3.9, 9.74, 12.77], [-1.95, 7.79, 12.77], [-3.9, 7.79, 12.8], [-1.95, 9.74, 14.57], [-3.9, 7.79, 14.76], [-1.95, 9.74, 17.05], [-3.9, 7.79, 17.24], [-1.95, 9.74, 19.0], [-5.84, 3.9, 19.03], [0.0, 9.74, 19.03], [-3.9, 7.75, 20.98], [-1.97, 9.74, 21.02], [-1.94, 7.8, 22.96], [-3.9, 9.74, 23.04], [-1.95, 9.74, 22.94], [-3.88, 7.73, 24.76], [-1.92, 9.68, 25.03], [-3.9, 7.79, 6.92], [-5.84, 5.85, 7.12], [-7.79, 3.9, 8.83], [-3.9, 5.84, 8.87], [1.95, 3.89, 8.87], [-5.84, 5.85, 10.85], [3.89, 7.79, 10.83], [0.0, 1.95, 12.77], [-5.84, 3.9, 12.77], [0.0, 0.0, 12.8], [-5.84, 5.84, 14.57], [-7.79, 3.9, 14.76], [-5.84, 5.84, 17.05], [0.0, 0.0, 17.24], [-5.84, 5.84, 19.0], [1.95, 3.9, 19.03], [-3.9, 5.84, 19.03], [0.01, 0.04, 20.98], [-5.85, 5.84, 20.95], [-5.84, 3.87, 22.98], [0.01, 1.94, 22.86], [-5.85, 5.84, 23.0], [-0.02, 0.05, 24.77], [-5.85, 5.84, 24.85], [3.89, 7.79, 6.92], [1.96, 5.85, 7.12], [0.01, 3.9, 8.83], [-3.9, 9.74, 8.87], [1.95, 7.79, 8.87], [1.95, 5.85, 10.85], [-0.0, 3.89, 10.83], [0.0, 5.84, 12.77], [-5.84, 7.79, 12.77], [0.0, 3.9, 12.8], [1.95, 5.84, 14.57], [0.0, 3.9, 14.76], [1.95, 5.84, 17.05], [0.0, 3.9, 17.24], [1.95, 5.84, 19.0], [1.95, 7.79, 19.03], [-3.9, 9.74, 19.03], [-0.01, 3.87, 20.98], [1.97, 5.85, 21.03], [1.94, 3.92, 22.98], [0.01, 5.84, 22.98], [1.95, 5.84, 22.94], [-0.07, 3.86, 24.72], [1.92, 5.89, 25.04], [-0.0, 3.89, 6.92], [-1.94, 1.95, 7.12], [0.01, 7.79, 8.83], [-0.0, 1.95, 8.87], [-1.95, 3.89, 8.87], [-1.94, 1.95, 10.85], [-0.0, 7.79, 10.83], [-3.9, 1.95, 12.77], [1.95, 7.79, 12.77], [0.0, 7.79, 12.8], [-1.95, 1.95, 14.57], [0.0, 7.79, 14.76], [-1.95, 1.95, 17.05], [0.0, 7.79, 17.24], [-1.95, 1.95, 19.0], [-1.95, 3.9, 19.03], [0.0, 1.95, 19.03], [-0.0, 7.79, 20.98], [-1.97, 1.91, 20.95], [1.94, 7.78, 22.98], [-3.91, 1.94, 22.98], [-1.95, 1.94, 22.97], [0.0, 7.78, 24.79], [-1.84, 2.03, 24.81], [-2.92, 6.71, 49.14], [0.11, 3.06, 49.04], [1.82, 6.48, 49.05], [-3.91, 9.63, 47.5], [-0.01, 7.68, 47.5], [-1.0, 5.74, 45.97], [-4.87, 7.68, 45.97], [-0.98, 0.87, 44.47], [0.96, 4.76, 44.47], [-0.01, 2.82, 42.96], [1.94, 6.71, 42.96], [-1.96, 3.79, 41.45], [-0.01, 7.69, 41.45], [-0.98, 5.74, 39.94], [-4.88, 7.69, 39.94], [-2.93, 6.71, 38.43], [0.96, 4.76, 38.43], [-0.01, 2.82, 36.92], [1.94, 6.71, 36.92], [-3.91, 9.63, 35.41], [-0.01, 7.69, 35.41], [-0.98, 5.74, 33.9], [-4.88, 7.69, 33.9], [-2.93, 6.71, 32.39], [0.96, 4.76, 32.39], [-0.02, 2.83, 30.84], [1.88, 6.73, 30.94], [-1.95, 3.79, 29.24], [-5.85, 5.77, 29.31], [-0.83, 5.75, 27.73], [-4.39, 7.59, 27.93], [1.68, 5.44, 27.16], [-0.98, 0.87, 49.14], [-1.84, 8.91, 49.04], [-4.02, 4.53, 49.05], [-1.96, 3.79, 47.5], [-5.85, 5.73, 47.5], [-6.84, 3.8, 45.97], [-2.92, 1.83, 45.97], [-2.93, 6.71, 44.47], [-4.88, 2.82, 44.47], [-1.96, 8.66, 42.96], [-3.91, 4.76, 42.96], [-3.91, 9.63, 41.45], [-5.85, 5.74, 41.45], [-6.83, 3.79, 39.94], [-2.93, 1.84, 39.94], [-0.98, 0.87, 38.43], [-4.88, 2.82, 38.43], [-1.96, 8.66, 36.92], [-3.91, 4.76, 36.92], [-1.96, 3.79, 35.41], [-5.85, 5.74, 35.41], [-6.83, 3.79, 33.9], [-2.93, 1.84, 33.9], [-0.98, 0.87, 32.39], [-4.88, 2.82, 32.39], [-1.91, 8.64, 30.94], [-3.89, 4.75, 30.82], [-3.9, 9.64, 29.59], [-0.02, 7.68, 29.36], [-7.32, 3.94, 27.95], [-3.08, 1.81, 27.73], [-1.66, 10.06, 27.17]], "largest_force_eV_per_A": 0.013}, "notes_on_the_results": {"warnings": ["CdSe's bare levels, and so the dipole, are those of its partly filled plane, and may be far from a real surface's. So may the line-up, where the crystals hardly bond.", "The joined cell has rearranged, moving an atom of Cd in CdSe by 1.3 Å, and another search could end elsewhere.", "Alone, the slab of CdSe has rearranged, moving an atom of Cd by 1.4 Å. Its bare levels are that slab's, and the work is measured against it."]}, "run_times": ["structure search with the learned potential PET-MAD and D3 (184 atoms): 419 s on 16 vCPUs (AMD EPYC).", "r²SCAN+rVV10 potentials and edges of a bulk crystal in our DFT code, 2 runs (2 to 12 atoms): 6 to 9 s each on 16 vCPUs (AMD EPYC, Intel Xeon).", "HSE06 band edges of a bulk crystal in our DFT code, 2 runs (2 to 12 atoms): 11 to 14 s each on 16 vCPUs (AMD EPYC, Intel Xeon).", "r²SCAN+rVV10 relaxation of a slab in our DFT code, 5 runs (64 to 184 atoms): 91 to 1,469 s each on 16 vCPUs (Intel Xeon).", "r²SCAN+rVV10 single point of a slab in our DFT code, 2 runs (184 atoms): 523 to 713 s each on 60 vCPUs (Intel Xeon).", "r²SCAN+rVV10 single point of a slab in our DFT code, 3 runs (64 to 120 atoms): 138 to 164 s each on 16 vCPUs (Intel Xeon)."]}